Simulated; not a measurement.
{"material": "Pna2₁ BiInO₃(100) on Amm2 BaTiO₃(010)", "family": "junctions of semiconductors and insulators", "design": {"substrate": "BaTiO3 Amm2", "film": "BiInO3", "fit": 1}, "method": "One abrupt interface between two stoichiometric slabs in vacuum, at 0 K, with the film strained to the substrate. Indices are on the axes of each space group's standard setting. Each crystal was relaxed beforehand in r²SCAN+rVV10 in VASP. The learned potential PET-MAD ranked its faces and endings, and with D3 chose the arrangement, and but for magnetic metals and some other magnets set the film's thinning and inner displacements and each slab's far face, which DFT holds as they are. r²SCAN+rVV10 in our DFT code (PAW, 480 eV, dipole correction) relaxed up to 6 Å on each side of the interface, and the same atoms of each slab alone, for up to three pairs of endings. The values are those of the pair with the highest work of separation less the cost of its two cuts, which is the potential's less what the bare slabs gain in DFT. Band edges are those of the unstrained bulk crystals in HSE06, plus any spin–orbit shift, lined up by the atoms' potentials in each slab's middle, and followed to the interface along any field there. The spin–orbit shifts of BiInO₃ are HSE06's own, on that build. They're how far the whole zone's edges move, against the mean potential, when the coupling is turned on. The spin–orbit shifts of BaTiO₃ are from r²SCAN in VASP.", "check_against_measurements": {"summary": "The valence offsets were compared with published measurements on 103 pairs, whatever face was measured, and the conduction offsets on 40, many of them derived from measured gaps. They were 0.91 and 0.93 eV off (root mean square). Half of the valence offsets were within 0.38 eV, but 19 missed by over 1 eV, and the worst by 3.9 eV. Sorted afterwards, those with a face that is said to be made neutral by a partly filled plane, or with a warning of a field, did no better than predicting no change, and those with a gap of over 6 eV were about 1.2 eV off. The work and the dipole are unchecked. About a fifth of the library was added after this comparison: most of its magnets, ordered alloys and semimetals, every crystal of over 24 atoms, and those with Pr, Nd or a noble gas.", "properties": {"valence offset": {"bar": "missed, with a mean error in a change of 0.92 eV, against a bar of 0.35 and 1.76 for predicting no change", "least_change_taken_as_resolved": "0.95 eV"}, "conduction offset": {"bar": "missed, with a mean error in a change of 0.70 eV, against a bar of 0.35 and 1.42 for predicting no change", "least_change_taken_as_resolved": "0.95 eV"}}}, "warnings": ["Nothing tests how far the two crystals would react in time, or whether this interface could be grown. Other faces, endings or oxygen contents can give very different values."], "caution": "Some of these results are doubtful; see the notes after them.", "substrate": {"formula": "BaTiO3", "space_group": "Amm2", "lattice_lengths_A": [3.972, 5.668, 5.683], "face": "(010)", "cells_in_the_ending": 1, "outer_planes_before_relaxing": "O, BaTiO at 1.4 Å, O₂ at 2.8 Å (the cut goes through a plane of O₂, and leaves it partly filled, with O)", "on_the_relaxed_bare_face": "each element's outermost atom lies at a depth of 0.0 Å for O, 1.1 Å for Ba and 1.2 Å for Ti", "hse06_gap_eV": 3.52, "r2scan_rvv10_gap_without_spin_orbit_coupling_eV": 2.44, "spin_orbit_coupling_included": true, "bare_ionisation_energy_eV": 6.99, "bare_electron_affinity_eV": 3.48}, "film": {"formula": "BiInO3", "space_group": "Pna2_1", "lattice_lengths_A": [5.972, 5.618, 8.322], "face": "(100)", "cells_in_the_ending": 1, "outer_planes_before_relaxing": "O₂, BiO at 0.9 Å, In₂O at 1.3 Å, Bi at 1.6 Å", "on_the_relaxed_bare_face": "each element's outermost atom lies at a depth of 0.0 Å for O, 0.5 Å for Bi and 1.1 Å for In", "note": "The lattice lengths are the unstrained crystal's, and the bare levels the strained film's.", "hse06_gap_eV": 3.68, "r2scan_rvv10_gap_without_spin_orbit_coupling_eV": 3.42, "spin_orbit_coupling_included": true, "bare_ionisation_energy_eV": 6.77, "bare_electron_affinity_eV": 3.09}, "fit": "1 cell of BiInO₃(100) on 2 of BaTiO₃(010), with [010] along [001], in 45.1 Å² and 140 atoms; the film is strained by +1.2% and −4.6% in the plane and +1.6% along its normal", "values": {"valence_offset_eV": 0.33, "conduction_offset_eV": 0.5, "work_of_separation_J_per_m2": 2.19, "shortest_distance_across_A": 2.08, "interface_dipole_eV": 0.11, "alignment": "staggered (type II), with the lower conduction edge in BaTiO₃ and the higher valence edge in BiInO₃"}, "standard_errors": {}, "definitions": {"valence_offset_eV": "The film's valence edge less the substrate's.", "conduction_offset_eV": "The film's conduction edge less the substrate's.", "work_of_separation_J_per_m2": "The energy to part the interface into two relaxed slabs, with the film still strained.", "shortest_distance_across_A": "The shortest distance between an atom of the substrate and one of the film.", "interface_dipole_eV": "How far joining raises the film's levels against the substrate's, from where a common vacuum level puts them."}, "search": ["the learned potential PET-MAD, with D3's dispersion, relaxed 32 placings, and has a work of separation of 2.21 J/m² for this one", "BaTiO₃ ends, before relaxing and in one cell of its face, in O, BaTiO at 1.4 Å, O₂ at 2.8 Å (the cut goes through a plane of O₂, and leaves it partly filled, with O)", "BiInO₃ ends, before relaxing and in one cell of its face, in O₂, BiO at 0.9 Å, In₂O at 1.3 Å, Bi at 1.6 Å"], "other_endings": [], "bonding": "shortest distance across 2.08 Å (O–Ti, the film's atom first); contacts within 1.17 times their covalent radii and 0.7 Å of both atoms' shortest: O–Ti 4.4 per nm² at 2.08–2.09 Å, In–O 4.4 per nm² at 2.17 Å, Bi–O 2.2 per nm² at 2.43 Å, O–Ba 2.2 per nm² at 2.83 Å", "structure": {"cell_A": [[0.0, 5.683, 0.0], [-7.943, 0.0, 0.0], [0.0, 0.0, 53.76]], "symbols": "O Ba Ti O O O Ba Ti O O O Ba Ti O O O Ba Ti O O O Ba Ti O O O Ba Ti O O O Ba Ti O O O Ba Ti O O O Ba Ti O O O Ba Ti O O O Ba Ti O O O Ba Ti O O O Ba Ti O O O Ba Ti O O O O Bi O In In O Bi O O O O Bi O In In O Bi O O O O Bi O In In O Bi O O O O Bi O In In O Bi O O O O Bi O In In O Bi O O O O Bi O In In O Bi O O O O Bi O In In O Bi O O", "substrate_atoms": 70, "positions_from_the_learned_potential_A": [[-1.99, 1.42, 6.79], [-3.97, 0.01, 7.85], [-1.98, 2.63, 8.04], [-3.98, 3.01, 7.95], [-1.99, 1.51, 9.46], [-1.99, 4.43, 9.34], [-3.97, 2.85, 10.84], [-1.98, 5.6, 10.78], [-3.97, 0.06, 10.79], [-1.99, 4.35, 12.2], [-1.99, 1.51, 12.25], [-3.97, 0.01, 13.64], [-1.99, 2.78, 13.64], [-3.97, 2.92, 13.64], [-1.99, 1.51, 15.03], [-1.99, 4.35, 15.08], [-3.97, 2.85, 16.47], [-1.99, 5.62, 16.47], [-3.97, 0.08, 16.47], [-1.99, 4.35, 17.87], [-1.99, 1.51, 17.91], [-3.97, 0.01, 19.31], [-1.99, 2.78, 19.31], [-3.97, 2.92, 19.31], [-1.99, 1.52, 20.68], [-2.0, 4.36, 20.76], [-3.95, 2.85, 22.13], [-1.94, 5.63, 22.16], [-4.01, 0.09, 22.14], [-2.05, 4.39, 23.56], [-2.0, 1.53, 23.54], [-3.95, 5.67, 25.03], [-1.93, 2.76, 24.99], [-4.01, 2.81, 24.98], [-1.8, 1.4, 26.22], [-5.96, 1.42, 6.79], [-7.94, 0.01, 7.85], [-5.95, 2.63, 8.04], [-0.0, 3.01, 7.95], [-5.96, 1.51, 9.46], [-5.96, 4.43, 9.34], [-7.94, 2.85, 10.84], [-5.95, 5.6, 10.78], [-0.0, 0.06, 10.79], [-5.96, 4.35, 12.2], [-5.96, 1.51, 12.25], [0.0, 0.01, 13.64], [-5.96, 2.78, 13.64], [0.0, 2.92, 13.64], [-5.96, 1.51, 15.03], [-5.96, 4.35, 15.08], [0.0, 2.85, 16.47], [-5.96, 5.62, 16.47], [0.0, 0.08, 16.47], [-5.96, 4.35, 17.87], [-5.96, 1.51, 17.91], [0.0, 0.01, 19.31], [-5.96, 2.78, 19.31], [0.0, 2.92, 19.31], [-5.97, 1.52, 20.69], [-5.96, 4.36, 20.76], [-7.93, 2.85, 22.13], [-5.89, 5.63, 22.15], [-0.03, 0.06, 22.16], [-5.92, 4.35, 23.56], [-5.98, 1.51, 23.56], [-7.9, 0.0, 24.91], [-5.85, 2.8, 24.96], [-0.06, 3.02, 24.92], [-6.22, 1.51, 26.29], [-6.18, 2.0, 46.97], [-1.71, 2.02, 46.9], [-3.93, 2.92, 46.46], [-7.93, 5.04, 46.45], [-6.03, 0.2, 45.91], [-1.85, 0.21, 45.86], [-3.95, 0.9, 45.79], [-7.88, 2.92, 45.91], [-5.43, 4.0, 45.05], [-2.55, 4.04, 44.97], [-6.44, 1.16, 44.06], [-1.63, 1.09, 43.93], [-3.9, 0.15, 43.27], [-7.94, 3.8, 43.34], [-5.95, 3.05, 43.06], [-1.96, 3.04, 43.05], [-3.98, 2.31, 42.73], [-7.83, 0.23, 42.62], [-5.62, 4.92, 41.97], [-2.53, 4.8, 41.8], [-6.5, 1.96, 41.2], [-1.74, 2.11, 40.99], [-3.77, 3.04, 40.31], [-7.93, 5.15, 40.27], [-5.91, 0.17, 39.99], [-1.94, 0.19, 39.98], [-3.97, 0.9, 39.69], [-7.74, 3.01, 39.66], [-5.71, 3.93, 38.97], [-2.53, 4.09, 38.76], [-6.5, 1.25, 38.17], [-1.74, 1.09, 37.96], [-3.77, 0.17, 37.28], [-7.94, 3.74, 37.24], [-5.92, 3.03, 36.96], [-1.94, 3.01, 36.94], [-3.96, 2.31, 36.66], [-7.74, 0.2, 36.62], [-5.71, 4.95, 35.94], [-2.53, 4.8, 35.73], [-6.5, 1.96, 35.14], [-1.74, 2.11, 34.93], [-3.77, 3.04, 34.25], [-7.93, 5.15, 34.21], [-5.91, 0.17, 33.93], [-1.94, 0.19, 33.91], [-3.97, 0.9, 33.63], [-7.74, 3.01, 33.59], [-5.71, 3.93, 32.91], [-2.53, 4.09, 32.7], [-6.5, 1.25, 32.11], [-1.73, 1.09, 31.91], [-3.8, 0.15, 31.2], [-7.94, 3.75, 31.2], [-5.92, 3.03, 30.89], [-1.95, 3.0, 30.92], [-3.97, 2.3, 30.47], [-7.77, 0.2, 30.59], [-5.7, 4.95, 29.93], [-2.54, 4.73, 29.72], [-6.52, 1.98, 29.1], [-1.73, 2.09, 28.92], [-3.61, 2.87, 28.12], [-7.91, 5.19, 28.18], [-5.9, 0.16, 27.96], [-1.95, 0.09, 27.94], [-3.93, 0.74, 27.76], [-7.74, 3.0, 27.5], [-5.97, 4.19, 26.5], [-2.17, 4.08, 26.58]], "relaxed_positions_A": [[-1.99, 1.42, 6.79], [-3.97, 0.01, 7.85], [-1.98, 2.63, 8.04], [-3.98, 3.01, 7.95], [-1.99, 1.51, 9.46], [-1.99, 4.43, 9.34], [-3.97, 2.85, 10.84], [-1.98, 5.6, 10.78], [-3.97, 0.06, 10.79], [-1.99, 4.35, 12.2], [-1.99, 1.51, 12.25], [-3.97, 0.01, 13.64], [-1.99, 2.78, 13.64], [-3.97, 2.92, 13.64], [-1.99, 1.51, 15.03], [-1.99, 4.35, 15.08], [-3.97, 2.85, 16.47], [-1.99, 5.62, 16.47], [-3.97, 0.08, 16.47], [-1.99, 4.35, 17.87], [-1.99, 1.51, 17.91], [-3.97, 0.01, 19.31], [-1.99, 2.78, 19.31], [-3.97, 2.92, 19.31], [-1.99, 1.52, 20.69], [-2.0, 4.36, 20.76], [-3.95, 2.85, 22.13], [-1.94, 5.63, 22.16], [-4.01, 0.09, 22.14], [-2.05, 4.39, 23.57], [-2.0, 1.52, 23.53], [-3.95, 5.67, 25.03], [-1.94, 2.76, 24.98], [-4.01, 2.81, 24.99], [-1.8, 1.41, 26.22], [-5.96, 1.42, 6.79], [-7.94, 0.01, 7.85], [-5.95, 2.63, 8.04], [-0.0, 3.01, 7.95], [-5.96, 1.51, 9.46], [-5.96, 4.43, 9.34], [-7.94, 2.85, 10.84], [-5.95, 5.6, 10.78], [-0.0, 0.06, 10.79], [-5.96, 4.35, 12.2], [-5.96, 1.51, 12.25], [0.0, 0.01, 13.64], [-5.96, 2.78, 13.64], [0.0, 2.92, 13.64], [-5.96, 1.51, 15.03], [-5.96, 4.35, 15.08], [0.0, 2.85, 16.47], [-5.96, 5.62, 16.47], [0.0, 0.08, 16.47], [-5.96, 4.35, 17.87], [-5.96, 1.51, 17.91], [0.0, 0.01, 19.31], [-5.96, 2.78, 19.31], [0.0, 2.92, 19.31], [-5.97, 1.51, 20.7], [-5.96, 4.36, 20.76], [-7.93, 2.85, 22.13], [-5.89, 5.64, 22.14], [-0.03, 0.05, 22.16], [-5.92, 4.35, 23.56], [-5.98, 1.5, 23.56], [-7.91, 0.0, 24.91], [-5.85, 2.81, 24.95], [-0.06, 3.02, 24.92], [-6.23, 1.51, 26.29], [-6.18, 2.01, 46.98], [-1.71, 2.03, 46.91], [-3.93, 2.93, 46.48], [-7.93, 5.04, 46.47], [-6.03, 0.21, 45.92], [-1.85, 0.22, 45.87], [-3.95, 0.9, 45.8], [-7.88, 2.93, 45.92], [-5.43, 4.01, 45.06], [-2.55, 4.05, 44.99], [-6.44, 1.17, 44.07], [-1.63, 1.1, 43.94], [-3.9, 0.15, 43.28], [-7.94, 3.81, 43.35], [-5.95, 3.06, 43.08], [-1.96, 3.05, 43.07], [-3.98, 2.32, 42.74], [-7.83, 0.24, 42.63], [-5.62, 4.93, 41.98], [-2.53, 4.81, 41.81], [-6.5, 1.96, 41.22], [-1.74, 2.12, 41.01], [-3.77, 3.05, 40.33], [-7.93, 5.16, 40.29], [-5.91, 0.18, 40.0], [-1.94, 0.2, 39.99], [-3.97, 0.91, 39.7], [-7.74, 3.02, 39.67], [-5.71, 3.94, 38.98], [-2.53, 4.1, 38.77], [-6.5, 1.26, 38.18], [-1.74, 1.1, 37.97], [-3.77, 0.18, 37.29], [-7.94, 3.75, 37.26], [-5.92, 3.04, 36.97], [-1.94, 3.02, 36.96], [-3.96, 2.31, 36.67], [-7.74, 0.21, 36.64], [-5.72, 4.96, 35.95], [-2.53, 4.81, 35.74], [-6.5, 1.96, 35.15], [-1.74, 2.12, 34.94], [-3.77, 3.05, 34.26], [-7.93, 5.16, 34.22], [-5.91, 0.18, 33.94], [-1.94, 0.2, 33.92], [-3.97, 0.91, 33.64], [-7.74, 3.02, 33.6], [-5.71, 3.94, 32.92], [-2.53, 4.1, 32.71], [-6.5, 1.26, 32.12], [-1.75, 1.1, 31.92], [-3.79, 0.18, 31.2], [-7.93, 3.76, 31.21], [-5.91, 3.04, 30.89], [-1.95, 3.01, 30.93], [-3.96, 2.31, 30.48], [-7.76, 0.2, 30.6], [-5.71, 4.96, 29.93], [-2.53, 4.75, 29.73], [-6.51, 1.98, 29.11], [-1.75, 2.11, 28.93], [-3.61, 2.87, 28.1], [-7.91, 5.19, 28.18], [-5.9, 0.16, 27.96], [-1.94, 0.1, 27.94], [-3.93, 0.74, 27.76], [-7.73, 2.99, 27.51], [-5.97, 4.19, 26.5], [-2.17, 4.09, 26.58]], "largest_force_eV_per_A": 0.063}, "notes_on_the_results": {"warnings": ["BaTiO₃'s bare levels, and so the dipole, are those of its partly filled plane, and may be far from a real surface's. So may the line-up, where the crystals hardly bond.", "The comparison with measurements had no search of the whole zone, and took every spin–orbit shift from r²SCAN, so it doesn't test how the edges of BiInO₃ are found here."]}, "run_times": ["structure search with the learned potential PET-MAD and D3 (140 atoms): 606 s on 16 vCPUs (AMD EPYC).", "r²SCAN+rVV10 potentials and edges of a bulk crystal in our DFT code, 2 runs (5 to 20 atoms): 10 to 17 s each on 16 vCPUs (AMD EPYC, Intel Xeon).", "HSE06 band edges of a bulk crystal in our DFT code (5 atoms): 19 s on 16 vCPUs (Intel Xeon).", "HSE06 band edges of a bulk crystal in our DFT code (20 atoms): 13 s on 60 vCPUs (AMD EPYC).", "r²SCAN+rVV10 relaxation of a slab in our DFT code, 3 runs (70 to 140 atoms): 73 to 214 s each on 16 vCPUs (AMD EPYC, Intel Xeon).", "r²SCAN+rVV10 single point of a slab in our DFT code, 3 runs (70 to 140 atoms): 39 to 152 s each on 16 vCPUs (AMD EPYC).", "HSE06 band edges of BaTiO₃, at listed points and over the zone, in our DFT code (5 atoms): 12 s on 16 vCPUs (Intel Xeon).", "HSE06 band edges of BiInO₃, at listed points and over the zone, in our DFT code (20 atoms): 39 s on 16 vCPUs (Intel Xeon).", "HSE06 band edges of BiInO₃ over the zone, without and with spin–orbit coupling, each started from r²SCAN, in our DFT code (20 atoms): 426 s on 16 vCPUs (Intel Xeon)."]}